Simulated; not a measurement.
{"property": "energy of slip along a plane", "host": "Cu3Au", "host_structure": "L1₂", "slip": "slip by 1/2[1 1 0] on (0 0 1)", "series": ["The slip by 1/2[1 1 0] on (0 0 1) in L1₂ crystals", "Slip in L1₂ Cu3Au"], "definition": "It's the generalised stacking-fault energy: the excess over the perfect crystal, for each unit of area, as the crystal above a plane slips on that below. Its highest value is the unstable fault energy, and isn't a dislocation's Peierls barrier. On the straight path the atoms and the cell relax only along the normal. No atom relaxes along the vector, and the plane keeps its smallest cell, so a lower route may exist. Where the plane has unlike gaps between its layers of atoms, the curve is for one of them, which the structure shows.", "method": "r²SCAN, with plane waves and PAW, in a leaning periodic cell of 24 atoms with no vacuum, and one slip plane in its 22 Å. The learned potential PET-MAD mapped 99 shifts, up to 0.9 Å to either side of the straight path. It found no route over 4% lower, and r²SCAN's top fell by under 2% when it was shaken and freed sideways. The plane waves faded out smoothly about a cutoff of 450 eV, with Gaussian smearing of 0.2 eV, and energies are taken to zero width. It was relaxed on 15×15×3 k-points, and its energy is on 22×22×4. The DFT code's search for lower electronic states ran on each final structure, on the coarser mesh, and included magnetic ones. PBEsol, RPBE and LDA repeated the highest points and the end as single points on r²SCAN's structures, at 360, 360 and 360 eV. The structures were scaled by 0.994 for PBEsol, 1.024 for RPBE and 0.983 for LDA, which brings the pure host to that functional's own volume. There is no spin–orbit coupling, and no vibration or temperature. Neighbours are listed out to 3.22 Å, or to 1.22 times the nearest one's distance if that is more.", "known_errors": "The energy of slip hasn't been checked against measurements. Cells half as long again moved six curves' tops by 0.3% on average. A search on a wider grid, with about four times the points, found no lower unbroken path for any of 20 curves drawn at random.", "geometry_r2SCAN": {"vector_in_the_printed_cells_ang": [-1.867, -1.867, 0.0], "its_length_ang": 2.64, "gap_between_the_atomic_planes_ang": 1.867}, "straight_path": {"highest_energy_mJ_per_m2": {"r2SCAN": 684, "PBEsol": 763, "RPBE": 568, "LDA": 799}, "agreement": "The methods agree on the sign. They span 231, or 33% of their mean size.", "its_share_of_the_vector": 0.5, "steepest_slope_r2SCAN_GPa": 8.88, "curve_r2SCAN": {"share_of_the_vector": [0.1, 0.2, 0.3, 0.4, 0.5, 0.6, 0.7, 0.8, 0.9, 1.0], "energy_mJ_per_m2": [118, 345, 534, 646, 684, 651, 544, 362, 141, 26.8], "restoring_stress_GPa": [7.83, 8.44, 5.76, 2.81, 0.09, -2.61, -5.52, -8.15, -7.63, 0.0], "expansion_along_the_normal_ang": [0.05, 0.14, 0.23, 0.29, 0.31, 0.29, 0.24, 0.16, 0.07, 0.03], "shortest_distance_across_the_plane_ang": ["Au–Cu 2.55", "Au–Cu 2.53", "Au–Cu 2.54", "Au–Cu 2.54", "Au–Cu 2.55", "Au–Cu 2.55", "Cu–Cu 2.54", "Cu–Cu 2.54", "Cu–Cu 2.55", "Cu–Cu 2.63"]}, "at_the_highest_point_r2SCAN": {"on_the_coarser_mesh_mJ_per_m2": 685, "nearest_inequivalent_atoms": [{"element": "Cu", "height_ang": -2.96, "neighbours_ang": "4 Cu at 2.635, 4 Au at 2.641, 4 Cu at 2.640", "bader_charge_e": 0.19}, {"element": "Cu", "height_ang": -1.1, "neighbours_ang": "2 Cu at 2.556, 4 Cu at 2.634, 4 Au at 2.640", "bader_charge_e": 0.2}, {"element": "Au", "height_ang": -1.09, "neighbours_ang": "2 Cu at 2.549, 8 Cu at 2.640", "bader_charge_e": -0.54}, {"element": "Cu", "height_ang": 1.09, "neighbours_ang": "1 Au at 2.549, 1 Cu at 2.556, 2 Cu at 2.627, 2 Au at 2.636, 4 Cu at 2.640", "bader_charge_e": 0.17}, {"element": "Cu", "height_ang": 2.94, "neighbours_ang": "4 Cu at 2.627, 4 Au at 2.640, 4 Cu at 2.649", "bader_charge_e": 0.19}, {"element": "Au", "height_ang": 2.95, "neighbours_ang": "12 Cu at 2.639", "bader_charge_e": -0.58}], "cell_ang": [[3.734, 0.0, 0.0], [0.0, 3.734, 0.0], [-0.933, -0.933, 22.713]], "atoms_ang": ["Cu 0.000 1.867 0.865", "Cu 1.867 0.000 0.865", "Cu 1.867 1.867 2.735", "Au 0.000 0.000 2.731", "Cu 0.000 1.867 4.600", "Cu 1.867 0.000 4.600", "Cu 1.867 1.867 6.475", "Au 0.000 0.000 6.465", "Cu 0.000 1.867 8.335", "Cu 1.867 0.000 8.335", "Cu 1.867 1.867 10.193", "Au 0.000 0.000 10.201", "Cu 2.800 0.933 12.382", "Cu 0.933 2.800 12.382", "Cu 0.933 0.933 14.230", "Au 2.800 2.800 14.242", "Cu 2.800 0.933 16.109", "Cu 0.933 2.800 16.109", "Cu 0.933 0.933 17.972", "Au 2.800 2.800 17.977", "Cu 2.800 0.933 19.843", "Cu 0.933 2.800 19.843", "Cu 0.933 0.933 21.710", "Au 2.800 2.800 21.710"]}}, "energy_at_the_straight_path's_end_mJ_per_m2": {"r2SCAN": 26.8, "PBEsol": 36.9, "RPBE": 16.0, "LDA": 46.7}, "perfect_crystal_r2SCAN": {"space_group": "Pm-3m (221)", "unstrained_cell_to_which_the_indices_refer": {"a_ang": 3.734, "b_ang": 3.734, "c_ang": 3.734, "alpha": 90.0, "beta": 90.0, "gamma": 90.0}, "bulk_modulus_at_fixed_shape_and_sites_GPa": 161, "atoms": [{"element": "Cu", "neighbours_ang": "4 Au at 2.640, 8 Cu at 2.640", "bader_charge_e": 0.19}, {"element": "Au", "neighbours_ang": "12 Cu at 2.640", "bader_charge_e": -0.57}]}, "run_times": ["r²SCAN relaxation of the perfect crystal, in the DFT code (4 atoms): 24 s on 8 vCPUs (AMD EPYC).", "a search of paths of slip on the learned potential PET-MAD (12 atoms): 25 s on 16 vCPUs (Intel Xeon).", "r²SCAN single points of the perfect crystal, in the DFT code (24 atoms): 16 s on one H100.", "r²SCAN relaxations and single points along a slip, in the DFT code, in which at least one calculation stopped for want of memory, 2 runs (24 atoms): 2,388 to 11,383 s each on 16 vCPUs (Intel Xeon 6975P-C).", "PBEsol search for the perfect crystal's volume, in the DFT code (4 atoms): 5 s on 8 vCPUs (AMD EPYC).", "PBEsol single points on r²SCAN's structures, in the DFT code (24 atoms): 29 s on one H100.", "RPBE search for the perfect crystal's volume, in the DFT code (4 atoms): 9 s on 8 vCPUs (AMD EPYC).", "RPBE single points on r²SCAN's structures, in the DFT code (24 atoms): 30 s on one H100.", "LDA search for the perfect crystal's volume, in the DFT code (4 atoms): 6 s on 8 vCPUs (AMD EPYC).", "LDA single points on r²SCAN's structures, in the DFT code (24 atoms): 28 s on one H100."]}